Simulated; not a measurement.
{"property": "how strain changes a point defect's energies", "host": "silicon", "formula": "Si", "defect": "Co on a site of Si", "symbol": "Co_Si", "method": "Plane-wave PAW DFT, in a supercell of 256 sites with one k-point away from Γ, Gaussian smearing of 0.01 eV and no symmetry, at 0 K and without vibrations, dispersion or spin–orbit coupling. Each charge starts from its own lowest site, structure and spin, which a search of many sites, rebonded shapes and random moves had found in r²SCAN and HSE06, without strain. HSE06 relaxed the atoms to 0.005 eV/Å without strain, and to 0.01 at each strain of the series. DD-r²SCAN, r²SCAN and HSEsol each moved the atoms again, without strain. Each method has its own lattice and elastic constants, and its cutoff's middle is 390 eV in HSE06, 570 eV in DD-r²SCAN, 570 eV in r²SCAN and 570 eV in HSEsol. DD-r²SCAN is a dielectric-dependent global hybrid on r²SCAN, whose 8.5% of exact exchange is the inverse of r²SCAN's optical permittivity. G₀W₀ gives only the slope of the host's gap, on r²SCAN's orbitals and lattice and among 6×6×6 k-points, and warned that its gap or screening isn't converged. Each relaxed cell was searched for lower electronic states, with an open shell's net spin held. A strained one starts from the unstrained structure and magnetic order, so another form may come lower under strain. Dipoles come from the stress less the perfect supercell's, averaged over the defect's own symmetry. Charged formation energies have Kumagai and Oba's correction, with r²SCAN's static permittivity and its slope in the strain. Their dipoles take the band edge's own slope, in place of the program's estimated offset.", "known_error": "Against measurements, and as a share of their mean size, HSE06 missed the volumes of 12 dopants in Si, Ge, GaAs and diamond by 20% on average, the pressure shifts of 16 levels in Si, Ge, GaAs and InP by 19%, and the traceless dipoles of 6 defects in Si and diamond by 26%, with every clear sign right. Most of those levels' shifts are largely the band's own. No other host was checked, and so no oxide or nitride.", "definitions": "Strain and stress are positive in tension. The conventional cell's a lies along x and its b in the plane of x and y, and tensors are listed as xx, yy, zz, yz, xz and xy. The elastic dipole is minus the formation energy's slope in the strain, with the atoms' chemical potentials fixed. The relaxation volume is that energy's slope in the pressure, where 1 Å³ is 6.24 meV/GPa. It's the crystal's change of volume at a fixed number of sites. An atom's listed neighbours are only its nearest, and may leave out bonds that are over about a tenth longer. A charged defect's values depend on where its electrons go, and have the Fermi level tied to the valence band's top unless they name the conduction band. Where a strain splits either edge, dipoles and slopes take its mean, while the series takes the highest valence state and the lowest conduction one. Under biaxial strain the crystal is a film on the named plane with a free face, and under uniaxial stress a bar along the named direction with free sides, both by linear elasticity. Slopes are for the printed orientation under each equivalent plane or direction. The series takes at each sign the one that lowers the energy most, as if the defect could turn. Each charge is oriented and turned by itself, so the difference of two charges' printed slopes needn't be a level's.", "notes": ["r²SCAN has no value for the charge 0, since its spin was shared out differently."], "host_crystal": {"space_group": "Fd-3m", "a_b_c_Å": {"HSE06": [5.439, 5.439, 5.439], "DD-r²SCAN": [5.438, 5.438, 5.438], "r²SCAN": [5.444, 5.444, 5.444], "HSEsol": [5.415, 5.415, 5.415]}, "volume_per_atom_Å3": {"HSE06": 20.11, "DD-r²SCAN": 20.1, "r²SCAN": 20.17, "HSEsol": 19.85}, "bulk_modulus_GPa": {"HSE06": 98, "DD-r²SCAN": 99, "r²SCAN": 97, "HSEsol": 101}, "elastic_constants_in_HSE06_GPa": {"C11": 169, "C12": 63, "C44": 81}, "band_gap_eV": {"HSE06": 1.14, "DD-r²SCAN": 1.13, "r²SCAN": 0.77, "HSEsol": 1.04}, "gap_under_pressure_meV_per_GPa": {"HSE06": -17.8, "DD-r²SCAN": -17.0, "r²SCAN": -17.7, "HSEsol": -17.0, "G₀W₀": -15.4}, "dipole_to_add_per_unit_charge_for_the_conduction_band_in_HSE06_eV": [-1.7, -1.7, -1.7, 0.0, 0.0, 0.0]}, "states": [{"charge": 0, "net_spin_μB": 1, "structure_in_HSE06": {"point_group_within_0.04_Å": "-42m", "in_words": "One Co has 4 Si at 2.32 Å, and lies on a site of Si, which in the perfect crystal has 4 neighbours at a mean 2.35 Å. The largest moments, in μB, are 1.72 on Co.", "nearest_atoms_Å": ["Co 0.00 0.00 0.00", "Si -1.30 -1.43 -1.30", "Si 1.30 1.43 -1.30", "Si 1.30 -1.43 1.30", "Si -1.30 1.43 1.30"]}, "Bader_charges_and_volumes_in_HSE06": "Co -0.10 e and 17.6 Å³", "elastic_dipole_eV": {"HSE06": [-4.4, 4.0, -4.4, 0.0, 0.0, 0.0], "DD-r²SCAN": [-5.9, 2.3, -5.9, 0.0, 0.0, 0.0], "HSEsol": [-5.9, 3.0, -5.9, 0.0, 0.0, 0.0]}, "relaxation_volume_Å3": {"HSE06": -2.6, "DD-r²SCAN": -5.1, "HSEsol": -4.6}, "slopes_of_the_formation_energy": {"meV_per_%_of_biaxial_strain": {"(0 0 1), (1 0 0)": {"HSE06": -29, "DD-r²SCAN": -7, "HSEsol": -17}, "(0 1 0)": {"HSE06": 117, "DD-r²SCAN": 134, "HSEsol": 141}}, "meV_per_%_of_strain_under_uniaxial_stress": {"[1 1 0], [1 -1 0], [0 1 1], [0 1 -1]": {"HSE06": -13, "DD-r²SCAN": -3, "HSEsol": -8}, "[1 0 -1], [1 0 1]": {"HSE06": 55, "DD-r²SCAN": 63, "HSEsol": 66}}}}, {"charge": -1, "net_spin_μB": 2, "structure_in_HSE06": {"point_group_within_0.04_Å": "-42m", "in_words": "One Co has 4 Si at 2.31 Å, and lies on a site of Si, which in the perfect crystal has 4 neighbours at a mean 2.35 Å. The largest moments, in μB, are 1.95 on Co.", "nearest_atoms_Å": ["Co 0.00 0.00 0.00", "Si 1.38 1.25 1.37", "Si 1.38 -1.25 -1.37", "Si -1.37 1.25 -1.37", "Si -1.37 -1.25 1.38"]}, "Bader_charges_and_volumes_in_HSE06": "Co -0.02 e and 17.1 Å³", "elastic_dipole_eV": {"HSE06": [1.3, -6.2, 1.3, 0.0, 0.0, 0.0], "DD-r²SCAN": [-0.1, -7.5, -0.1, 0.0, 0.0, 0.0], "r²SCAN": [-1.2, -8.2, -1.2, 0.0, 0.0, 0.0], "HSEsol": [0.3, -7.5, 0.3, 0.0, 0.0, 0.0]}, "relaxation_volume_Å3": {"HSE06": -1.9, "DD-r²SCAN": -4.1, "r²SCAN": -5.9, "HSEsol": -3.6}, "relaxation_volume_with_the_Fermi_level_at_the_conduction_band_Å3": {"HSE06": 0.9, "DD-r²SCAN": -1.4, "r²SCAN": -3.0, "HSEsol": -0.9}, "slopes_of_the_formation_energy": {"meV_per_%_of_biaxial_strain": {"(0 0 1), (1 0 0)": {"HSE06": 58, "DD-r²SCAN": 75, "r²SCAN": 86, "HSEsol": 74}, "(0 1 0)": {"HSE06": -72, "DD-r²SCAN": -54, "r²SCAN": -37, "HSEsol": -64}}, "meV_per_%_of_strain_under_uniaxial_stress": {"[1 1 0], [1 -1 0], [0 1 1], [0 1 -1]": {"HSE06": 27, "DD-r²SCAN": 35, "r²SCAN": 40, "HSEsol": 34}, "[1 0 -1], [1 0 1]": {"HSE06": -33, "DD-r²SCAN": -25, "r²SCAN": -17, "HSEsol": -30}}}}, {"charge": -2, "net_spin_μB": 3, "structure_in_HSE06": {"point_group_within_0.04_Å": "-43m", "in_words": "One Co has 4 Si at 2.31 Å, and lies on a site of Si, which in the perfect crystal has 4 neighbours at a mean 2.35 Å. The largest moments, in μB, are 2.25 on Co.", "nearest_atoms_Å": ["Co 0.00 0.00 0.00", "Si 1.33 1.33 1.33", "Si 1.33 -1.33 -1.33", "Si -1.33 1.33 -1.33", "Si -1.33 -1.33 1.33"]}, "Bader_charges_and_volumes_in_HSE06": "Co +0.10 e and 16.6 Å³", "elastic_dipole_eV": {"HSE06": [-0.1, -0.1, -0.1, 0.0, 0.0, 0.0], "DD-r²SCAN": [-1.5, -1.5, -1.5, 0.0, 0.0, 0.0], "r²SCAN": [-2.7, -2.7, -2.7, 0.0, 0.0, 0.0], "HSEsol": [-1.1, -1.1, -1.1, 0.0, 0.0, 0.0]}, "relaxation_volume_Å3": {"HSE06": -0.2, "DD-r²SCAN": -2.5, "r²SCAN": -4.5, "HSEsol": -1.7}, "relaxation_volume_with_the_Fermi_level_at_the_conduction_band_Å3": {"HSE06": 5.4, "DD-r²SCAN": 3.0, "r²SCAN": 1.2, "HSEsol": 3.7}, "slopes_of_the_formation_energy": {"meV_per_%_of_biaxial_strain": {"(0 0 1), (0 1 0), (1 0 0)": {"HSE06": 2, "DD-r²SCAN": 19, "r²SCAN": 34, "HSEsol": 13}}, "meV_per_%_of_strain_under_uniaxial_stress": {"[1 1 0], [1 -1 0], [1 0 -1], [0 1 1], [1 0 1], [0 1 -1]": {"HSE06": 1, "DD-r²SCAN": 9, "r²SCAN": 16, "HSEsol": 6}}}}], "levels": [{"transition": "(0/-1)", "above_the_valence_band_eV": {"HSE06": 0.56, "DD-r²SCAN": 0.59, "HSEsol": 0.55}, "growth_of_its_distance_from_the_valence_band_meV_per_GPa": {"HSE06": 4, "DD-r²SCAN": 6, "HSEsol": 6}, "growth_of_its_distance_from_the_conduction_band_meV_per_GPa": {"HSE06": -22, "DD-r²SCAN": -23, "HSEsol": -23}}, {"transition": "(-1/-2)", "notes": ["In r²SCAN it lies outside the gap."], "above_the_valence_band_eV": {"HSE06": 0.92, "DD-r²SCAN": 0.97, "r²SCAN": 0.86, "HSEsol": 0.92}, "growth_of_its_distance_from_the_valence_band_meV_per_GPa": {"HSE06": 11, "DD-r²SCAN": 10, "r²SCAN": 9, "HSEsol": 12}, "growth_of_its_distance_from_the_conduction_band_meV_per_GPa": {"HSE06": -28, "DD-r²SCAN": -27, "r²SCAN": -26, "HSEsol": -29}}], "agreement_of_the_methods": "Each of the defect's volumes and slopes has 3 to 4 methods. Of the 19 that aren't close to zero, they differ on the sign of 1 (the volume of the charge -1 at the conduction band), and their range is a median 49% of the largest size. They agree on the order of the charges' volumes.", "series_in_HSE06": {"hydrostatic_pressure": {"volume_change_%": [-1.5, 0.0, 1.5], "pressure_GPa": [1.52, 0.0, -1.42], "band_gap_eV": [1.109, 1.136, 1.162], "charge_0": {"change_in_formation_energy_meV": [-28, 0, 20], "mean_distance_from_Co_to_its_4_nearest_Si_Å": [2.303, 2.324, 2.344]}, "charge_-1": {"change_in_formation_energy_meV": [-21, 0, 14], "mean_distance_from_Co_to_its_4_nearest_Si_Å": [2.295, 2.313, 2.33]}, "charge_-2": {"change_in_formation_energy_meV": [-4, 0, -1], "mean_distance_from_Co_to_its_4_nearest_Si_Å": [2.296, 2.311, 2.326]}, "(0/-1)_above_the_valence_band_eV": [0.568, 0.561, 0.556], "(-1/-2)_above_the_valence_band_eV": [0.941, 0.925, 0.909]}, "biaxial_strain_on_(0 0 1)_unless_another_is_named": {"strain_%": [-2.0, -1.0, 0.0, 1.0, 2.0], "stress_GPa": [-3.92, -1.9, 0.0, 1.8, 3.49], "volume_change_per_unit_strain": 1.26, "band_gap_eV": [0.89, 1.015, 1.136, 0.965, 0.799], "rise_of_the_valence_top_beyond_its_mean_slope_meV": [97, 46, 0, 86, 169], "what_spin–orbit_coupling_would_add_to_that_rise_meV": [0, 0, 0, -14, -16], "charge_0": {"plane": ["(0 1 0)", "(0 1 0)", null, "(0 0 1)", "(0 0 1)"], "change_in_formation_energy_meV": [-307, -135, 0, -35, -82], "mean_distance_from_Co_to_its_4_nearest_Si_Å": [2.284, 2.303, 2.324, 2.339, 2.355]}, "charge_-1": {"plane": ["(0 0 1)", "(0 0 1)", null, "(0 1 0)", "(0 1 0)"], "change_in_formation_energy_meV": [-258, -115, 0, -160, -322], "mean_distance_from_Co_to_its_4_nearest_Si_Å": [2.28, 2.296, 2.313, 2.325, 2.338]}, "charge_-2": {"change_in_formation_energy_meV": [-224, -100, 0, -176, -358], "mean_distance_from_Co_to_its_4_nearest_Si_Å": [2.286, 2.298, 2.311, 2.324, 2.338]}, "(0/-1)_above_the_valence_band_eV": [0.611, 0.582, 0.561, 0.436, 0.322], "(-1/-2)_above_the_valence_band_eV": [0.959, 0.94, 0.925, 0.909, 0.889], "notes": ["At -2% and +2%, (-1/-2) lies in the conduction band, so the charge -2 isn't stable in the gap there, though the supercell holds it."]}, "uniaxial_stress_along_[1 1 0]_unless_another_is_named": {"strain_%": [-1.0, 0.0, 1.0], "stress_GPa": [-1.76, 0.0, 1.7], "volume_change_per_unit_strain": 0.59, "band_gap_eV": [1.027, 1.136, 1.048], "rise_of_the_valence_top_beyond_its_mean_slope_meV": [74, 0, 40], "what_spin–orbit_coupling_would_add_to_that_rise_meV": [-13, 0, -5], "charge_0": {"direction": ["[1 0 -1]", null, "[1 1 0]"], "change_in_formation_energy_meV": [-62, 0, -32], "mean_distance_from_Co_to_its_4_nearest_Si_Å": [2.314, 2.324, 2.335]}, "charge_-1": {"direction": ["[1 1 0]", null, "[1 0 -1]"], "change_in_formation_energy_meV": [-144, 0, -74], "mean_distance_from_Co_to_its_4_nearest_Si_Å": [2.308, 2.313, 2.319]}, "charge_-2": {"change_in_formation_energy_meV": [-151, 0, -81], "mean_distance_from_Co_to_its_4_nearest_Si_Å": [2.305, 2.311, 2.317]}, "(0/-1)_above_the_valence_band_eV": [0.479, 0.561, 0.519], "(-1/-2)_above_the_valence_band_eV": [0.918, 0.925, 0.918]}}, "run_times": ["HSE06 relaxation and search for lower states of the perfect supercell, in the DFT code (256 atoms): 30 s on one H200.", "HSE06 relaxation and search for lower states, in the DFT code, 4 runs (256 atoms): 45 to 100 s each on one H200.", "HSE06 relaxations and searches for lower states under strain of the perfect supercell, in the DFT code, 3 runs (256 atoms): 59 to 105 s each on one H100.", "HSE06 relaxations and searches for lower states under strain of the perfect supercell, in the DFT code, 2 runs (256 atoms): 56 to 61 s each on one H200.", "HSE06 relaxations and searches for lower states under strain, in the DFT code (256 atoms): 350 s on one H100.", "HSE06 relaxations and searches for lower states under strain, in the DFT code, 2 runs (256 atoms): 346 to 347 s each on one H200.", "DD-r²SCAN relaxation and search for lower states of the perfect supercell, in the DFT code (256 atoms): 62 s on one H200.", "DD-r²SCAN relaxation and search for lower states, in the DFT code, 3 runs (256 atoms): 77 to 90 s each on one H200.", "r²SCAN relaxation and search for lower states of the perfect supercell, in the DFT code (256 atoms): 229 s on 16 vCPUs (AMD EPYC).", "r²SCAN relaxation and search for lower states, in the DFT code, 3 runs (256 atoms): 289 to 428 s each on 16 vCPUs (AMD EPYC).", "HSEsol relaxation and search for lower states of the perfect supercell, in the DFT code (256 atoms): 53 s on one H200.", "HSEsol relaxation and search for lower states, in the DFT code, 3 runs (256 atoms): 85 to 88 s each on one H200."]}